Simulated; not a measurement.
{"property": "how strain changes a point defect's energies", "host": "bixbyite In2O3", "formula": "In2O3", "defect": "Be on a site of In", "symbol": "Be_In", "method": "Plane-wave PAW DFT, in a supercell of 160 sites with one k-point away from Γ, Gaussian smearing of 0.01 eV and no symmetry, at 0 K and without vibrations, dispersion or spin–orbit coupling. Each charge starts from its own lowest site, structure and spin, which a search of many sites, rebonded shapes and random moves had found in r²SCAN and HSE06, without strain and with an older build. HSE06 relaxed the atoms to 0.005 eV/Å without strain, and to 0.01 at each strain of the series. DD-r²SCAN and r²SCAN each moved the atoms again, without strain. Each method has its own lattice and elastic constants, and its cutoff's middle is 510 eV in HSE06, 570 eV in DD-r²SCAN and 570 eV in r²SCAN. DD-r²SCAN is a dielectric-dependent global hybrid on r²SCAN, whose 23.2% of exact exchange is the inverse of r²SCAN's optical permittivity. Each relaxed cell was searched for lower electronic states. A strained one starts from the unstrained structure and magnetic order, so another form may come lower under strain. Dipoles come from the stress less the perfect supercell's, averaged over the defect's own symmetry. Charged formation energies have Kumagai and Oba's correction, with r²SCAN's static permittivity and its slope in the strain. Their dipoles take the band edge's own slope, in place of the program's estimated offset.", "known_error": "Against measurements, and as a share of their mean size, HSE06 missed the volumes of 12 dopants in Si, Ge, GaAs and diamond by 20% on average, the pressure shifts of 16 levels in Si, Ge, GaAs and InP by 19%, and the traceless dipoles of 6 defects in Si and diamond by 26%, with every clear sign right. Most of those levels' shifts are largely the band's own. No other host was checked, and so no oxide or nitride.", "definitions": "Strain and stress are positive in tension. The conventional cell's a lies along x and its b in the plane of x and y, and tensors are listed as xx, yy, zz, yz, xz and xy. The elastic dipole is minus the formation energy's slope in the strain, with the atoms' chemical potentials fixed. The relaxation volume is that energy's slope in the pressure, where 1 Å³ is 6.24 meV/GPa. It's the crystal's change of volume at a fixed number of sites. An atom's listed neighbours are only its nearest, and may leave out bonds that are over about a tenth longer. A charged defect's values depend on where its electrons go, and have the Fermi level tied to the valence band's top unless they name the conduction band. Where a strain splits either edge, dipoles and slopes take its mean, while the series takes the highest valence state and the lowest conduction one. Under biaxial strain the crystal is a film on the named plane with a free face, and under uniaxial stress a bar along the named direction with free sides, both by linear elasticity. Slopes are for the printed orientation under each equivalent plane or direction. The series takes at each sign the one that lowers the energy most, as if the defect could turn. The values hold only for the printed form and its copies under the host's symmetry. Any form on an unlike site or along an unlike bond wasn't strained, though it can lie close in energy and have slopes of the other sign.", "notes": ["By the search it can also take the charge 0 and +1, at which it wasn't strained."], "host_crystal": {"space_group": "Ia-3", "a_b_c_Å": {"HSE06": [10.139, 10.139, 10.139], "DD-r²SCAN": [10.079, 10.079, 10.079], "r²SCAN": [10.157, 10.157, 10.157]}, "volume_per_atom_Å3": {"HSE06": 13.03, "DD-r²SCAN": 12.8, "r²SCAN": 13.1}, "bulk_modulus_GPa": {"HSE06": 171, "DD-r²SCAN": 186, "r²SCAN": 169}, "elastic_constants_in_HSE06_GPa": {"C11": 260, "C12": 127, "C44": 67}, "band_gap_eV": {"HSE06": 2.64, "DD-r²SCAN": 3.67, "r²SCAN": 1.67}, "gap_under_pressure_meV_per_GPa": {"HSE06": 37.1, "DD-r²SCAN": 35.6, "r²SCAN": 33.7}, "dipole_to_add_per_unit_charge_for_the_conduction_band_in_HSE06_eV": [6.3, 6.3, 6.3, 0.0, 0.0, 0.0]}, "states": [{"charge": -1, "net_spin_μB": 0, "structure_in_HSE06": {"point_group_within_0.1_Å": "1", "in_words": "One Be has 3 O at 1.60 to 1.66 Å, and lies 0.84 Å from a site of In, which in the perfect crystal has 6 neighbours at a mean 2.19 Å. The host's other largest moves are O by 0.42 Å and O by 0.30 Å.", "nearest_atoms_Å": ["Be 0.00 0.00 0.00", "O -0.83 0.70 -1.17", "O -0.79 -1.28 0.59", "O 1.09 0.92 0.83", "O 2.02 -1.80 1.20"]}, "Bader_charges_and_volumes_in_HSE06": "Be +1.76 e and 1.8 Å³; the perfect host's In +1.97 e and 12.1 Å³; the perfect host's O -1.32 e and 13.6 Å³", "elastic_dipole_eV": {"HSE06": [-7.4, -6.3, -4.5, 1.0, -2.0, -4.4], "DD-r²SCAN": [-8.0, -6.9, -5.1, 1.2, -1.9, -4.4], "r²SCAN": [-8.1, -7.0, -5.3, 1.0, -1.8, -4.2]}, "relaxation_volume_Å3": {"HSE06": -5.7, "DD-r²SCAN": -5.7, "r²SCAN": -6.4}, "relaxation_volume_with_the_Fermi_level_at_the_conduction_band_Å3": {"HSE06": -11.6, "DD-r²SCAN": -11.4, "r²SCAN": -11.8}, "slopes_of_the_formation_energy": {"meV_per_%_of_biaxial_strain": {"(0 0 1)": {"HSE06": 93, "DD-r²SCAN": 98, "r²SCAN": 98}, "(0 1 0)": {"HSE06": 58, "DD-r²SCAN": 61, "r²SCAN": 64}, "(1 0 0)": {"HSE06": 36, "DD-r²SCAN": 38, "r²SCAN": 41}}, "meV_per_%_of_strain_under_uniaxial_stress": {"[1 1 0]": {"HSE06": 90, "DD-r²SCAN": 92, "r²SCAN": 88}, "[1 -1 0]": {"HSE06": -27, "DD-r²SCAN": -25, "r²SCAN": -22}, "[1 0 -1]": {"HSE06": -7, "DD-r²SCAN": -4, "r²SCAN": -2}, "[1 0 1]": {"HSE06": 46, "DD-r²SCAN": 46, "r²SCAN": 46}, "[0 1 -1]": {"HSE06": 25, "DD-r²SCAN": 28, "r²SCAN": 28}, "[0 1 1]": {"HSE06": -1, "DD-r²SCAN": -2, "r²SCAN": 0}}}}], "agreement_of_the_methods": "Each of the defect's volumes and slopes has 3 methods. Of the 9 that aren't close to zero, they agree on every sign, and their range is a median 10% of the largest size.", "series_in_HSE06": {"hydrostatic_pressure": {"volume_change_%": [-1.5, 0.0, 1.5], "pressure_GPa": [2.66, 0.0, -2.47], "band_gap_eV": [2.734, 2.637, 2.543], "charge_-1": {"change_in_formation_energy_meV": [-100, 0, 85], "mean_distance_from_Be_to_its_3_nearest_O_Å": [1.62, 1.625, 1.629]}}, "biaxial_strain_on_(0 0 1)_unless_another_is_named": {"strain_%": [-2.0, -1.0, 0.0, 1.0, 2.0], "stress_GPa": [-5.54, -2.7, 0.0, 2.56, 4.99], "volume_change_per_unit_strain": 1.02, "band_gap_eV": [2.72, 2.685, 2.637, 2.558, 2.467], "rise_of_the_valence_top_beyond_its_mean_slope_meV": [38, 15, 0, 13, 33], "charge_-1": {"plane": ["(0 0 1)", "(0 0 1)", null, "(1 0 0)", "(1 0 0)"], "change_in_formation_energy_meV": [-256, -117, 0, 18, 18], "mean_distance_from_Be_to_its_3_nearest_O_Å": [1.616, 1.621, 1.625, 1.627, 1.629]}}, "uniaxial_stress_along_[1 1 0]_unless_another_is_named": {"strain_%": [-1.0, 0.0, 1.0], "stress_GPa": [-1.81, 0.0, 1.74], "volume_change_per_unit_strain": 0.35, "band_gap_eV": [2.654, 2.637, 2.612], "rise_of_the_valence_top_beyond_its_mean_slope_meV": [5, 0, 3], "charge_-1": {"direction": ["[1 1 0]", null, "[1 -1 0]"], "change_in_formation_energy_meV": [-98, 0, -34], "mean_distance_from_Be_to_its_3_nearest_O_Å": [1.62, 1.625, 1.623]}}}, "run_times": ["HSE06 relaxation and search for lower states of the perfect supercell, in the DFT code (160 atoms): 33 s on one H200.", "HSE06 relaxation and search for lower states, in the DFT code (160 atoms): 35 s on one H100.", "HSE06 relaxations and searches for lower states under strain of the perfect supercell, in the DFT code (160 atoms): 53 s on one H100.", "HSE06 relaxations and searches for lower states under strain of the perfect supercell, in the DFT code, 4 runs (160 atoms): 62 to 116 s each on one H200.", "HSE06 relaxations and searches for lower states under strain, in the DFT code (160 atoms): 218 s on one H100.", "DD-r²SCAN relaxation and search for lower states of the perfect supercell, in the DFT code (160 atoms): 50 s on one H100.", "DD-r²SCAN relaxation and search for lower states, in the DFT code (160 atoms): 51 s on one H100.", "r²SCAN relaxation and search for lower states of the perfect supercell, in the DFT code (160 atoms): 91 s on 16 vCPUs (AMD EPYC).", "r²SCAN relaxation and search for lower states, in the DFT code (160 atoms): 140 s on 16 vCPUs (AMD EPYC)."]}